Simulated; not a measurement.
{"property": "how strain changes a point defect's energies", "host": "zinc-blende ZnS", "formula": "ZnS", "defect": "Cl on a site of S paired with a vacancy of S", "symbol": "Cl_S–v_S", "method": "Plane-wave PAW DFT, in a supercell of 256 sites with one k-point away from Γ, Gaussian smearing of 0.01 eV and no symmetry, at 0 K and without vibrations, dispersion or spin–orbit coupling. Each charge starts from its own lowest site, structure and spin, which a search of many sites, rebonded shapes and random moves had found in r²SCAN and HSE06, without strain and with an older build. Other low shapes or spins were tried again here, and any that came lower was taken. HSE06 relaxed the atoms to 0.005 eV/Å without strain, and to 0.01 at each strain of the series. DD-r²SCAN and r²SCAN each moved the atoms again, without strain. Each method has its own lattice and elastic constants, and its cutoff's middle is 390 eV in HSE06, 450 eV in DD-r²SCAN and 450 eV in r²SCAN. DD-r²SCAN is a dielectric-dependent global hybrid on r²SCAN, whose 18.4% of exact exchange is the inverse of r²SCAN's optical permittivity. G₀W₀ gives only the slope of the host's gap, on r²SCAN's orbitals and lattice and among 6×6×6 k-points. Each relaxed cell was searched for lower electronic states. A strained one starts from the unstrained structure and magnetic order, so another form may come lower under strain. Dipoles come from the stress less the perfect supercell's, averaged over the defect's own symmetry. Charged formation energies have Kumagai and Oba's correction, with r²SCAN's static permittivity and its slope in the strain. Their dipoles take the band edge's own slope, in place of the program's estimated offset.", "known_error": "Against measurements, and as a share of their mean size, HSE06 missed the volumes of 12 dopants in Si, Ge, GaAs and diamond by 20% on average, the pressure shifts of 16 levels in Si, Ge, GaAs and InP by 19%, and the traceless dipoles of 6 defects in Si and diamond by 26%, with every clear sign right. Most of those levels' shifts are largely the band's own. No other host was checked, and so no oxide or nitride.", "definitions": "Strain and stress are positive in tension. The conventional cell's a lies along x and its b in the plane of x and y, and tensors are listed as xx, yy, zz, yz, xz and xy. The elastic dipole is minus the formation energy's slope in the strain, with the atoms' chemical potentials fixed. The relaxation volume is that energy's slope in the pressure, where 1 Å³ is 6.24 meV/GPa. It's the crystal's change of volume at a fixed number of sites. An atom's listed neighbours are only its nearest, and may leave out bonds that are over about a tenth longer. So these volumes and the series leave out the new site that a vacancy's atom may take elsewhere, which its formation volume and enthalpy would include. A charged defect's values depend on where its electrons go, and have the Fermi level tied to the valence band's top unless they name the conduction band. Where a strain splits either edge, dipoles and slopes take its mean, while the series takes the highest valence state and the lowest conduction one. Under biaxial strain the crystal is a film on the named plane with a free face, and under uniaxial stress a bar along the named direction with free sides, both by linear elasticity. Slopes are for the printed orientation under each equivalent plane or direction. The series takes at each sign the one that lowers the energy most, as if the defect could turn. Each charge is oriented and turned by itself, so the difference of two charges' printed slopes needn't be a level's.", "notes": ["At the charge +3: In the search this pair lay above its separated parts at every Fermi level, so it isn't bound, and would last only while they can't move.", "By the search it can also take the charge -1 and 0, at which it wasn't strained.", "At a volume change of +1.5% in HSE06, the charge +1 may have changed its form, as an atom moved 0.67 Å.", "In HSE06 the relaxation volume of the charge +1 is -4.0 Å³ by the energies at the two pressures, against -6.2 by the stress, so it's unsure or changes quickly with the volume."], "host_crystal": {"space_group": "F-43m", "a_b_c_Å": {"HSE06": [5.425, 5.425, 5.425], "DD-r²SCAN": [5.393, 5.393, 5.393], "r²SCAN": [5.39, 5.39, 5.39]}, "volume_per_atom_Å3": {"HSE06": 19.96, "DD-r²SCAN": 19.61, "r²SCAN": 19.58}, "bulk_modulus_GPa": {"HSE06": 75, "DD-r²SCAN": 80, "r²SCAN": 79}, "elastic_constants_in_HSE06_GPa": {"C11": 103, "C12": 61, "C44": 48}, "band_gap_eV": {"HSE06": 3.28, "DD-r²SCAN": 3.93, "r²SCAN": 2.71}, "gap_under_pressure_meV_per_GPa": {"HSE06": 63.2, "DD-r²SCAN": 61.6, "r²SCAN": 58.5, "G₀W₀": 63.8}, "dipole_to_add_per_unit_charge_for_the_conduction_band_in_HSE06_eV": [4.7, 4.7, 4.7, 0.0, 0.0, 0.0]}, "states": [{"charge": 3, "net_spin_μB": 0, "structure_in_HSE06": {"point_group_within_0.04_Å": "m", "in_words": "One Cl has 1 Zn at 2.34 Å and 3 Zn at 2.67 to 2.76 Å, and lies on a site of S, which in the perfect crystal has 4 neighbours at a mean 2.35 Å. A site of S, which in the perfect crystal has 4 neighbours at a mean 2.35 Å, is empty, with 4 Zn at 2.96 to 2.99 Å from its middle. The host's other largest moves are Zn by 0.65 Å, Zn by 0.61 Å, Zn by 0.61 Å and Zn by 0.60 Å.", "nearest_atoms_Å": ["Cl -1.34 0.01 1.34", "Zn -0.32 1.85 0.32", "Zn 0.16 -1.53 2.94", "Zn -2.94 -1.53 -0.16", "Zn -2.95 1.56 2.96", "Zn -0.36 -1.71 -3.07", "Zn 3.05 1.70 -3.05", "Zn 3.07 -1.71 0.36"]}, "Bader_charges_and_volumes_in_HSE06": "Cl -0.67 e and 28.9 Å³; the perfect host's S -0.98 e and 26.7 Å³; the perfect host's Zn +0.98 e and 13.2 Å³", "elastic_dipole_eV": {"HSE06": [16.1, 16.0, 16.1, 0.3, 0.3, -0.3], "DD-r²SCAN": [16.5, 16.3, 16.5, 0.3, 0.2, -0.3], "r²SCAN": [16.5, 16.3, 16.5, 0.3, 0.3, -0.3]}, "relaxation_volume_Å3": {"HSE06": 34.4, "DD-r²SCAN": 32.7, "r²SCAN": 33.4}, "relaxation_volume_with_the_Fermi_level_at_the_conduction_band_Å3": {"HSE06": 64.7, "DD-r²SCAN": 62.4, "r²SCAN": 61.5}, "slopes_of_the_formation_energy": {"meV_per_%_of_biaxial_strain": {"(0 0 1), (1 0 0)": {"HSE06": -132, "DD-r²SCAN": -129, "r²SCAN": -130}, "(0 1 0)": {"HSE06": -133, "DD-r²SCAN": -134, "r²SCAN": -135}}, "meV_per_%_of_strain_under_uniaxial_stress": {"[1 1 0], [1 0 -1], [0 1 -1]": {"HSE06": -64, "DD-r²SCAN": -64, "r²SCAN": -65}, "[1 -1 0], [0 1 1], [1 0 1]": {"HSE06": -70, "DD-r²SCAN": -69, "r²SCAN": -71}}}}, {"charge": 1, "net_spin_μB": 0, "structure_in_HSE06": {"point_group_within_0.04_Å": "1", "in_words": "One Cl has 3 Zn at 2.48 to 2.52 Å, and lies on a site of S, which in the perfect crystal has 4 neighbours at a mean 2.35 Å. A site of S, which in the perfect crystal has 4 neighbours at a mean 2.35 Å, is empty, with 1 Zn at 1.56 Å, 1 Zn at 2.01 Å, 1 Zn at 2.20 Å and 1 Zn at 2.74 Å from its middle. The host's other largest moves are Zn by 0.95 Å, Zn by 0.39 Å and Zn by 0.37 Å.", "nearest_atoms_Å": ["Cl 1.37 -0.03 -1.38", "Zn -0.57 1.23 0.79", "Zn -0.16 -1.02 2.59", "Zn -2.59 1.31 2.69", "Zn -0.09 -1.41 -2.83", "Zn 2.81 -1.43 0.11", "Zn 2.81 1.47 -2.80", "Zn -2.97 -1.54 -0.21"]}, "Bader_charges_and_volumes_in_HSE06": "Cl -0.67 e and 28.2 Å³", "elastic_dipole_eV": {"HSE06": [-2.2, -3.9, -2.6, 3.3, 0.3, 0.9], "DD-r²SCAN": [-3.2, -5.1, -3.6, 3.4, 0.3, 1.0], "r²SCAN": [-3.2, -5.1, -3.6, 3.5, 0.3, 1.1]}, "relaxation_volume_Å3": {"HSE06": -6.2, "DD-r²SCAN": -7.9, "r²SCAN": -8.1}, "relaxation_volume_with_the_Fermi_level_at_the_conduction_band_Å3": {"HSE06": 3.9, "DD-r²SCAN": 2.0, "r²SCAN": 1.3}, "slopes_of_the_formation_energy": {"meV_per_%_of_biaxial_strain": {"(0 0 1)": {"HSE06": 31, "DD-r²SCAN": 40, "r²SCAN": 40}, "(0 1 0)": {"HSE06": 2, "DD-r²SCAN": 6, "r²SCAN": 6}, "(1 0 0)": {"HSE06": 40, "DD-r²SCAN": 49, "r²SCAN": 50}}, "meV_per_%_of_strain_under_uniaxial_stress": {"[1 1 0]": {"HSE06": 7, "DD-r²SCAN": 10, "r²SCAN": 10}, "[1 -1 0]": {"HSE06": 24, "DD-r²SCAN": 30, "r²SCAN": 31}, "[1 0 -1]": {"HSE06": 3, "DD-r²SCAN": 6, "r²SCAN": 6}, "[0 1 1]": {"HSE06": -13, "DD-r²SCAN": -8, "r²SCAN": -8}, "[0 1 -1]": {"HSE06": 53, "DD-r²SCAN": 59, "r²SCAN": 59}, "[1 0 1]": {"HSE06": -2, "DD-r²SCAN": 1, "r²SCAN": 0}}}}], "levels": [{"transition": "(+3/+1)", "above_the_valence_band_eV": {"HSE06": 1.28, "DD-r²SCAN": 1.39, "r²SCAN": 0.65}, "growth_of_its_distance_from_the_valence_band_meV_per_GPa": {"HSE06": -127, "DD-r²SCAN": -127, "r²SCAN": -130}, "growth_of_its_distance_from_the_conduction_band_meV_per_GPa": {"HSE06": 190, "DD-r²SCAN": 188, "r²SCAN": 188}}], "agreement_of_the_methods": "Each of the defect's volumes and slopes has 3 methods. Of the 16 that aren't close to zero, they agree on every sign, and their range is a median 8% of the largest size. They agree on the order of the charges' volumes.", "series_in_HSE06": {"hydrostatic_pressure": {"volume_change_%": [-1.5, 0.0, 1.5], "pressure_GPa": [1.16, 0.0, -1.09], "band_gap_eV": [3.355, 3.284, 3.213], "charge_+3": {"change_in_formation_energy_meV": [240, 0, -243], "the_same_at_the_conduction_band_meV": [454, 0, -456], "mean_distance_from_Cl_to_its_1_nearest_Zn_Å": [2.334, 2.34, 2.344], "mean_distance_from_an_empty_site_of_S_to_its_neighbours_Å": [2.938, 2.968, 2.997]}, "charge_+1": {"change_in_formation_energy_meV": [-53, 0, 3], "the_same_at_the_conduction_band_meV": [18, 0, -68], "mean_distance_from_Cl_to_its_3_nearest_Zn_Å": [2.488, 2.498, 2.503], "mean_distance_from_an_empty_site_of_S_to_its_neighbours_Å": [2.084, 2.128, 2.269]}, "(+3/+1)_above_the_valence_band_eV": [1.132, 1.279, 1.402]}, "biaxial_strain_on_(0 0 1)_unless_another_is_named": {"strain_%": [-2.0, -1.0, 0.0, 1.0, 2.0], "stress_GPa": [-1.97, -0.95, 0.0, 0.9, 1.75], "volume_change_per_unit_strain": 0.82, "band_gap_eV": [3.3, 3.295, 3.284, 3.194, 3.108], "rise_of_the_valence_top_beyond_its_mean_slope_meV": [58, 27, 0, 50, 95], "what_spin–orbit_coupling_would_add_to_that_rise_meV": [-1, -1, 0, -14, -19], "charge_+3": {"plane": ["(0 0 1)", "(0 0 1)", null, "(0 1 0)", "(0 1 0)"], "change_in_formation_energy_meV": [399, 206, 0, 9, -10], "the_same_at_the_conduction_band_meV": [447, 239, 0, -261, -538], "mean_distance_from_Cl_to_its_1_nearest_Zn_Å": [2.332, 2.335, 2.34, 2.34, 2.341], "mean_distance_from_an_empty_site_of_S_to_its_neighbours_Å": [2.932, 2.95, 2.968, 2.981, 2.996]}, "charge_+1": {"plane": ["(1 0 0)", "(1 0 0)", null, "(0 1 0)", "(0 1 0)"], "change_in_formation_energy_meV": [-56, -21, 0, 45, 73], "the_same_at_the_conduction_band_meV": [-40, -10, 0, -45, -103], "mean_distance_from_Cl_to_its_3_nearest_Zn_Å": [2.484, 2.491, 2.498, 2.501, 2.504], "mean_distance_from_an_empty_site_of_S_to_its_neighbours_Å": [2.085, 2.105, 2.128, 2.146, 2.165]}, "(+3/+1)_above_the_valence_band_eV": [1.052, 1.166, 1.279, 1.297, 1.321]}, "uniaxial_stress_along_[1 1 0]_unless_another_is_named": {"strain_%": [-1.0, 0.0, 1.0], "stress_GPa": [-0.96, 0.0, 0.93], "volume_change_per_unit_strain": 0.42, "band_gap_eV": [3.26, 3.284, 3.237], "rise_of_the_valence_top_beyond_its_mean_slope_meV": [42, 0, 25], "what_spin–orbit_coupling_would_add_to_that_rise_meV": [-13, 0, -5], "charge_+3": {"direction": ["[1 1 0]", null, "[1 0 1]"], "change_in_formation_energy_meV": [186, 0, 1], "the_same_at_the_conduction_band_meV": [114, 0, -140], "mean_distance_from_Cl_to_its_1_nearest_Zn_Å": [2.335, 2.34, 2.34], "mean_distance_from_an_empty_site_of_S_to_its_neighbours_Å": [2.959, 2.968, 2.976]}, "charge_+1": {"direction": ["[0 1 -1]", null, "[0 1 1]"], "change_in_formation_energy_meV": [-15, 0, 7], "the_same_at_the_conduction_band_meV": [-39, 0, -40], "mean_distance_from_Cl_to_its_3_nearest_Zn_Å": [2.491, 2.498, 2.497], "mean_distance_from_an_empty_site_of_S_to_its_neighbours_Å": [2.124, 2.128, 2.148]}, "(+3/+1)_above_the_valence_band_eV": [1.179, 1.279, 1.282]}}, "run_times": ["r²SCAN relaxation and search for lower states of the perfect supercell, in the DFT code (256 atoms): 191 s on 32 vCPUs (AMD EPYC).", "r²SCAN relaxation, in the DFT code, 6 runs (255 atoms): 106 to 434 s each on 16 vCPUs (AMD EPYC, AMD EPYC 9755, Intel Xeon).", "HSE06 relaxation and search for lower states of the perfect supercell, in the DFT code (256 atoms): 50 s on one H200.", "HSE06 relaxation and search for lower states, in the DFT code, 2 runs (255 atoms): 58 to 90 s each on one H100.", "HSE06 relaxations and searches for lower states under strain of the perfect supercell, in the DFT code, 7 runs (256 atoms): 87 to 180 s each on one H200.", "HSE06 relaxations and searches for lower states under strain, in the DFT code, 2 runs (255 atoms): 394 to 459 s each on one H100.", "HSE06 relaxation, in the DFT code, 2 runs (255 atoms): 17 to 18 s each on one H100.", "HSE06 relaxations and searches for lower states under strain of the perfect supercell, in the DFT code (256 atoms): 100 s on one H100.", "DD-r²SCAN relaxation and search for lower states of the perfect supercell, in the DFT code (256 atoms): 86 s on one H200.", "DD-r²SCAN relaxation and search for lower states, in the DFT code, 2 runs (255 atoms): 87 to 90 s each on one H100.", "r²SCAN relaxation and search for lower states, in the DFT code, 2 runs (255 atoms): 233 to 290 s each on 32 vCPUs (AMD EPYC 9755, Intel Xeon)."]}